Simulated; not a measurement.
{"property": "how strain changes a point defect's energies", "host": "α-quartz", "formula": "SiO2", "defect": "an interstitial N", "symbol": "N_i", "method": "Plane-wave PAW DFT, in a supercell of 144 sites with one k-point away from Γ, Gaussian smearing of 0.01 eV and no symmetry, at 0 K and without vibrations, dispersion or spin–orbit coupling. Each charge starts from its own lowest site, structure and spin, which a search of many sites, rebonded shapes and random moves had found in r²SCAN and HSE06, without strain. HSE06 relaxed the atoms to 0.005 eV/Å without strain, and to 0.01 at each strain of the series. DD-r²SCAN and r²SCAN each moved the atoms again, without strain. Each method has its own lattice and elastic constants, and its cutoff's middle is 510 eV in HSE06, 570 eV in DD-r²SCAN and 570 eV in r²SCAN. DD-r²SCAN is a dielectric-dependent global hybrid on r²SCAN, whose 41.7% of exact exchange is the inverse of r²SCAN's optical permittivity. G₀W₀ gives only the slope of the host's gap, on r²SCAN's orbitals and lattice and among 4×4×2 k-points, and warned that its gap or screening isn't converged. Each relaxed cell was searched for lower electronic states, with an open shell's net spin held. A strained one starts from the unstrained structure and magnetic order, so another form may come lower under strain. Dipoles come from the stress less the perfect supercell's, averaged over the defect's own symmetry. Charged formation energies have Kumagai and Oba's correction, with r²SCAN's static permittivity and its slope in the strain. Their dipoles take the band edge's own slope, in place of the program's estimated offset.", "known_error": "Against measurements, and as a share of their mean size, HSE06 missed the volumes of 12 dopants in Si, Ge, GaAs and diamond by 20% on average, the pressure shifts of 16 levels in Si, Ge, GaAs and InP by 19%, and the traceless dipoles of 6 defects in Si and diamond by 26%, with every clear sign right. Most of those levels' shifts are largely the band's own. No other host was checked, and so no oxide or nitride.", "definitions": "Strain and stress are positive in tension. The conventional cell's a lies along x and its b in the plane of x and y, and tensors are listed as xx, yy, zz, yz, xz and xy. The elastic dipole is minus the formation energy's slope in the strain, with the atoms' chemical potentials fixed. The relaxation volume is that energy's slope in the pressure, where 1 Å³ is 6.24 meV/GPa. It's the crystal's change of volume at a fixed number of sites. An atom's listed neighbours are only its nearest, and may leave out bonds that are over about a tenth longer. A charged defect's values depend on where its electrons go, and have the Fermi level tied to the valence band's top unless they name the conduction band. Where a strain splits either edge, dipoles and slopes take its mean, while the series takes the highest valence state and the lowest conduction one. Under biaxial strain the crystal is a film on the named plane with a free face, and under uniaxial stress a bar along the named direction with free sides, both by linear elasticity. Slopes are for the printed orientation under each equivalent plane or direction. The series takes at each sign the one that lowers the energy most, as if the defect could turn. Each charge is oriented and turned by itself, so the difference of two charges' printed slopes needn't be a level's. The values hold only for the printed form and its copies under the host's symmetry. Any form on an unlike site or along an unlike bond wasn't strained, though it can lie close in energy and have slopes of the other sign.", "notes": ["In this host relaxation volumes, and the slopes that follow from them, can depend on the supercell's size. In r²SCAN a larger supercell changed 5 of 14 tested states' relaxation volumes in this host by 12 to 26%.", "A charged state's volume from the pressure series' energies is rough in this host. A level that involves a strongly relaxed state can depend on the cell. ", "By the search it can also take the charge -3, at which it wasn't strained.", "All the methods share a supercell and k-point that needn't have the host's symmetry. Where an unpaired electron has nearly equal orbitals to choose from, that can pick one or turn the dipole.", "At some strains the program doubted the state or energy of the charge +1 (replaced_spins, started_without_orbitals)."], "host_crystal": {"space_group": "P3_221", "a_b_c_Å": {"HSE06": [4.982, 4.982, 5.467], "DD-r²SCAN": [4.904, 4.904, 5.392], "r²SCAN": [4.919, 4.919, 5.416]}, "volume_per_atom_Å3": {"HSE06": 13.06, "DD-r²SCAN": 12.48, "r²SCAN": 12.61}, "bulk_modulus_GPa": {"HSE06": 32, "DD-r²SCAN": 36, "r²SCAN": 38}, "elastic_constants_in_HSE06_GPa": {"C11": 87, "C12": -3, "C13": 7, "C14": 20, "C24": -20, "C33": 94, "C44": 55, "C56": 20, "C66": 45}, "band_gap_eV": {"HSE06": 7.7, "DD-r²SCAN": 10.63, "r²SCAN": 6.61}, "gap_under_pressure_meV_per_GPa": {"HSE06": 105.0, "DD-r²SCAN": 129.0, "r²SCAN": 93.1, "G₀W₀": 77.2}, "dipole_to_add_per_unit_charge_for_the_conduction_band_in_HSE06_eV": [3.5, 3.5, 3.0, 0.0, 0.0, 0.0]}, "states": [{"charge": 1, "net_spin_μB": 0, "structure_in_HSE06": {"point_group_within_0.1_Å": "1", "in_words": "One N has 1 O at 1.19 Å, and lies 0.16 Å from a site of O, which in the perfect crystal has 2 neighbours at a mean 1.61 Å. One O lies between the sites, with 1 N at 1.19 Å.", "nearest_atoms_Å": ["N -0.19 -0.54 0.17", "O 0.19 0.54 -0.17"]}, "Bader_charges_and_volumes_in_HSE06": "N -0.52 e and 12.3 Å³; O -0.33 e and 12.6 Å³; the perfect host's O -1.68 e and 18.2 Å³; the perfect host's Si +3.35 e and 2.7 Å³", "elastic_dipole_eV": {"HSE06": [1.8, 1.2, 2.1, -1.5, 0.4, 0.5], "DD-r²SCAN": [2.1, 1.3, 2.4, -1.8, 0.2, 0.8], "r²SCAN": [2.2, 1.3, 2.8, -1.9, 0.3, 0.8]}, "relaxation_volume_Å3": {"HSE06": 8.4, "DD-r²SCAN": 8.5, "r²SCAN": 8.4}, "relaxation_volume_with_the_Fermi_level_at_the_conduction_band_Å3": {"HSE06": 25.2, "DD-r²SCAN": 29.1, "r²SCAN": 23.4}, "slopes_of_the_formation_energy": {"meV_per_%_of_biaxial_strain": {"(0 0 1)": {"HSE06": -27, "DD-r²SCAN": -30, "r²SCAN": -28}}, "meV_per_%_of_strain_under_uniaxial_stress": {"[1 0 0]": {"HSE06": -21, "DD-r²SCAN": -25, "r²SCAN": -24}, "[1 1 0]": {"HSE06": -12, "DD-r²SCAN": -14, "r²SCAN": -13}, "[0 1 0]": {"HSE06": -5, "DD-r²SCAN": 0, "r²SCAN": 1}}}}, {"charge": 0, "net_spin_μB": 1, "structure_in_HSE06": {"point_group_within_0.04_Å": "1", "in_words": "One N has 1 O at 1.30 Å and 2 Si at 1.75 Å, and lies on a site of O, which in the perfect crystal has 2 neighbours at a mean 1.61 Å. One O lies between the sites, with 1 N at 1.30 Å. The largest moments, in μB, are 0.55 on O and 0.33 on N.", "nearest_atoms_Å": ["N -0.27 -0.54 0.24", "O 0.27 0.54 -0.24", "Si 0.91 -1.12 1.39", "Si -1.80 -0.94 -0.52"]}, "Bader_charges_and_volumes_in_HSE06": "N -1.15 e and 14.2 Å³; O -0.49 e and 13.6 Å³", "elastic_dipole_eV": {"HSE06": [3.3, 1.3, 1.9, -1.0, 0.5, 1.1], "DD-r²SCAN": [3.9, 1.7, 2.3, -1.3, 0.7, 1.3], "r²SCAN": [4.1, 1.9, 2.5, -1.3, 0.7, 1.2]}, "relaxation_volume_Å3": {"HSE06": 10.9, "DD-r²SCAN": 11.9, "r²SCAN": 12.1}, "slopes_of_the_formation_energy": {"meV_per_%_of_biaxial_strain": {"(0 0 1)": {"HSE06": -43, "DD-r²SCAN": -53, "r²SCAN": -54}}, "meV_per_%_of_strain_under_uniaxial_stress": {"[1 0 0]": {"HSE06": -35, "DD-r²SCAN": -40, "r²SCAN": -40}, "[1 1 0]": {"HSE06": -22, "DD-r²SCAN": -24, "r²SCAN": -24}, "[0 1 0]": {"HSE06": -5, "DD-r²SCAN": -4, "r²SCAN": -4}}}}, {"charge": -1, "net_spin_μB": 0, "structure_in_HSE06": {"point_group_within_0.1_Å": "1", "in_words": "One N has 1 O at 1.43 Å and 2 Si at 1.70 to 1.71 Å, and lies 0.41 Å from a site of O, which in the perfect crystal has 2 neighbours at a mean 1.61 Å. One O lies between the sites, with 1 N at 1.43 Å and 1 Si at 1.85 Å. The host's other largest moves are Si by 0.42 Å and O by 0.36 Å.", "nearest_atoms_Å": ["N -0.27 -0.63 0.23", "O 0.27 0.63 -0.23", "Si 1.36 0.99 -1.66", "Si 0.65 -1.12 1.57", "Si -1.86 -0.96 -0.27", "O 0.81 2.53 -1.37"]}, "Bader_charges_and_volumes_in_HSE06": "N -1.49 e and 15.2 Å³; O -0.93 e and 13.0 Å³", "elastic_dipole_eV": {"HSE06": [-1.4, 0.2, -5.0, 4.8, 5.3, -3.4], "DD-r²SCAN": [-0.2, 1.1, -4.4, 4.8, 5.4, -3.1], "r²SCAN": [0.5, 1.8, -3.6, 4.6, 5.0, -2.7]}, "relaxation_volume_Å3": {"HSE06": -9.3, "DD-r²SCAN": -4.2, "r²SCAN": -0.7}, "relaxation_volume_with_the_Fermi_level_at_the_conduction_band_Å3": {"HSE06": -26.1, "DD-r²SCAN": -24.9, "r²SCAN": -15.6}, "slopes_of_the_formation_energy": {"meV_per_%_of_biaxial_strain": {"(0 0 1)": {"HSE06": 4, "DD-r²SCAN": -16, "r²SCAN": -31}}, "meV_per_%_of_strain_under_uniaxial_stress": {"[1 0 0]": {"HSE06": 28, "DD-r²SCAN": 21, "r²SCAN": 11}, "[1 1 0]": {"HSE06": 37, "DD-r²SCAN": 30, "r²SCAN": 18}, "[0 1 0]": {"HSE06": -59, "DD-r²SCAN": -71, "r²SCAN": -67}}}}], "levels": [{"transition": "(+1/0)", "above_the_valence_band_eV": {"HSE06": 2.29, "DD-r²SCAN": 3.78, "r²SCAN": 1.45}, "growth_of_its_distance_from_the_valence_band_meV_per_GPa": {"HSE06": 16, "DD-r²SCAN": 21, "r²SCAN": 23}, "growth_of_its_distance_from_the_conduction_band_meV_per_GPa": {"HSE06": 89, "DD-r²SCAN": 108, "r²SCAN": 71}}, {"transition": "(0/-1)", "above_the_valence_band_eV": {"HSE06": 4.97, "DD-r²SCAN": 6.72, "r²SCAN": 3.96}, "growth_of_its_distance_from_the_valence_band_meV_per_GPa": {"HSE06": -126, "DD-r²SCAN": -100, "r²SCAN": -80}, "growth_of_its_distance_from_the_conduction_band_meV_per_GPa": {"HSE06": 231, "DD-r²SCAN": 229, "r²SCAN": 173}}], "agreement_of_the_methods": "Each of the defect's volumes and slopes has 3 methods. Of the 19 that aren't close to zero, they differ on the sign of 1 (the biaxial slope for the charge -1 on (0 0 1)), and their range is a median 20% of the largest size. They agree on the order of the charges' volumes.", "series_in_HSE06": {"hydrostatic_pressure": {"volume_change_%": [-1.5, 0.0, 1.5], "pressure_GPa": [0.52, 0.0, -0.45], "band_gap_eV": [7.754, 7.702, 7.649], "charge_+1": {"change_in_formation_energy_meV": [26, 0, -19], "the_same_at_the_conduction_band_meV": [78, 0, -72], "mean_distance_from_N_to_its_1_nearest_O_Å": [1.192, 1.192, 1.192]}, "charge_0": {"change_in_formation_energy_meV": [35, 0, -30], "mean_distance_from_N_to_its_1_nearest_O_Å": [1.303, 1.303, 1.304]}, "charge_-1": {"change_in_formation_energy_meV": [-22, 0, 30], "mean_distance_from_N_to_its_1_nearest_O_Å": [1.432, 1.433, 1.435]}, "(+1/0)_above_the_valence_band_eV": [2.3, 2.291, 2.281], "(0/-1)_above_the_valence_band_eV": [4.914, 4.97, 5.03]}, "biaxial_strain_on_(0 0 1)": {"strain_%": [-2.0, -1.0, 0.0, 1.0, 2.0], "stress_GPa": [-1.82, -0.88, 0.0, 0.78, 1.53], "volume_change_per_unit_strain": 1.85, "band_gap_eV": [7.834, 7.768, 7.702, 7.633, 7.55], "rise_of_the_valence_top_beyond_its_mean_slope_meV": [-1, -1, 0, 4, 21], "charge_+1": {"change_in_formation_energy_meV": [58, 27, 0, -21, -23], "the_same_at_the_conduction_band_meV": [189, 93, 0, -90, -175], "mean_distance_from_N_to_its_1_nearest_O_Å": [1.192, 1.192, 1.192, 1.192, 1.192]}, "charge_0": {"change_in_formation_energy_meV": [100, 47, 0, -39, -67], "mean_distance_from_N_to_its_1_nearest_O_Å": [1.301, 1.302, 1.303, 1.305, 1.306]}, "charge_-1": {"change_in_formation_energy_meV": [23, 5, 0, 10, 33], "mean_distance_from_N_to_its_1_nearest_O_Å": [1.429, 1.431, 1.433, 1.435, 1.437]}, "(+1/0)_above_the_valence_band_eV": [2.334, 2.311, 2.291, 2.273, 2.247], "(0/-1)_above_the_valence_band_eV": [4.893, 4.929, 4.97, 5.019, 5.071]}, "uniaxial_stress_along_[1 0 0]_unless_another_is_named": {"strain_%": [-1.0, 0.0, 1.0], "stress_GPa": [-0.8, 0.0, 0.8], "volume_change_per_unit_strain": 0.89, "band_gap_eV": [7.733, 7.702, 7.657], "rise_of_the_valence_top_beyond_its_mean_slope_meV": [0, 0, 13], "charge_+1": {"direction": ["[0 1 0]", null, "[1 0 0]"], "change_in_formation_energy_meV": [3, 0, -8], "the_same_at_the_conduction_band_meV": [34, 0, -53], "mean_distance_from_N_to_its_1_nearest_O_Å": [1.192, 1.192, 1.192]}, "charge_0": {"direction": ["[0 1 0]", null, "[1 0 0]"], "change_in_formation_energy_meV": [6, 0, -33], "mean_distance_from_N_to_its_1_nearest_O_Å": [1.303, 1.303, 1.305]}, "charge_-1": {"direction": ["[1 1 0]", null, "[0 1 0]"], "change_in_formation_energy_meV": [-31, 0, -70], "mean_distance_from_N_to_its_1_nearest_O_Å": [1.431, 1.433, 1.433]}, "(+1/0)_above_the_valence_band_eV": [2.294, 2.291, 2.266], "(0/-1)_above_the_valence_band_eV": [4.933, 4.97, 4.933]}}, "run_times": ["HSE06 relaxation and search for lower states of the perfect supercell, in the DFT code (144 atoms): 24 s on one H200.", "HSE06 relaxation and search for lower states, in the DFT code, 3 runs (145 atoms): 25 to 69 s each on one H200.", "HSE06 relaxations and searches for lower states under strain of the perfect supercell, in the DFT code, 2 runs (144 atoms): 36 to 37 s each on one H100.", "HSE06 relaxations and searches for lower states under strain of the perfect supercell, in the DFT code, 3 runs (144 atoms): 38 to 68 s each on one H200.", "HSE06 relaxations and searches for lower states under strain, in the DFT code, 3 runs (145 atoms): 147 to 572 s each on one H200.", "DD-r²SCAN relaxation and search for lower states of the perfect supercell, in the DFT code (144 atoms): 47 s on one H200.", "DD-r²SCAN relaxation and search for lower states, in the DFT code, 3 runs (145 atoms): 36 to 105 s each on one H200.", "r²SCAN relaxation and search for lower states of the perfect supercell, in the DFT code (144 atoms): 97 s on 8 vCPUs (AMD EPYC).", "r²SCAN relaxation and search for lower states, in the DFT code, 3 runs (145 atoms): 122 to 712 s each on 8 vCPUs (AMD EPYC)."]}